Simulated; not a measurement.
{"film": "amorphous In–Ga–Zn oxide (In:Ga:Zn = 2:1:2)", "defect": "one F in place of an O", "series": "F atoms in place of O in amorphous In–Ga–Zn oxide (In:Ga:Zn = 2:1:2), from site to site", "method": "Plane-wave PAW DFT in our DFT code, at the one k-point (¼, ¼, ¼) and at the film's own fixed lattice. r²SCAN found the structures, with the middle of a smooth cutoff at 330 eV in the searches and then at 540 eV. HSE06, DD-PBE0 and HISS are single points at those structures, at 510 eV. DD-PBE0 has 1/ε∞ = 0.265 of exact exchange, by the film's calculated ε∞, and HISS is a double range-separated hybrid. An even number of electrons was relaxed without spin, and then tested for a lower magnetic state in r²SCAN, but not in the hybrids. \"HSE06, relaxed\" is no single point, but has each structure converged again in HSE06. At each charge DFT relaxed starting structures about the site. Where a first round of those gave a form of the wanted sort, with an even number of electrons, a learned potential proposed more. The lowest form of that sort was taken, which needn't be the lowest in the cell. Where hops were searched, it then settled, step by step, into any lower minimum that it reaches with its charge kept, either over less than 0.2 eV or, if that minimum is no hop away, by a way no higher than its lowest hop. The film wasn't annealed about it. At +1 it's the ion F⁻ at the chosen O's site, or within 2.5 Å of it. At −1, r²SCAN searched for a form that traps two further electrons on metals, of which one lies within 4.2 Å of that site or of the ion. Where there is none, or the level (+1/−1) lies over the conduction edge, it's a shallow donor as far as this search shows, and any such trap is at most metastable. Its starts had the ion at or beside its site, so that form and level are for an ion that has had no time to diffuse away. Parting into a neutral vacancy and a distant ion is often lower, and is estimated apart, where both were calculated. That adds the vacancy's formation energy to that of the added ion that is its cell's lowest in r²SCAN, with no interaction or barrier. Charge 0 wasn't searched, since all three traps of one electron that we tested gave it to the band in a larger cell. A hop moves the defect by over 1.5 Å, or changes which anions are bonded to each other. It keeps its charge all the way, and in r²SCAN has a barrier back of at least 0.15 eV. Ways on which the charge leaves for a band weren't aimed at, and don't count. A move of under 2.5 Å counts only if the ion both loses a metal and gains one. Changing places with an O was hardly searched. A hop may only cross the void that it's in, and leaving that can take several times as much, so the lowest doesn't show how mobile it is. Its hops were aimed at places between the film's atoms. Most leave its own site vacant, though an O may move in. Those by way of a second vacancy, which may be far lower, weren't searched. A hop's barrier is r²SCAN's highest saddle over the start, with no zero-point energy or correction for images. Where it has several, those within 0.1 eV of that one were tested too, and some lower ones, as where its prefactor is large. Its rate adds the waiting time over any of them that lengthens the wait by a quarter or more in some method. An untested one may still be the slowest. A rate is along that one way, and counts no time in any minimum but the start. A hop's end may fall further. A single hop may be undone, so these aren't the activation energies of diffusion. Climbing-image nudged elastic bands (NEBs) ran towards the likeliest neighbouring minima. A saddle was sought at each hump, and any that converged was relaxed down both sides, until saddles, or NEBs with no hump, joined the two ends, or a few rounds had run. The lowest hops found are given, with each sort of end in turn. Rates are from harmonic transition-state theory with quantum modes and no thermal expansion, times Skodje and Truhlar's tunnelling factor for a parabolic barrier. A prefactor is one saddle's rate divided by exp(−barrier/kT), so it includes the zero-point energy, which the barrier leaves out. Every method's rate has r²SCAN's prefactor, in which any other mode within 15 cm⁻¹ of zero counts as 15. The modes are the whole cell's, at the lower cutoff. Structures and charges are r²SCAN's. A way that was still unjoined after a few rounds of NEBs was dropped, unless those put it under every joined hop, in which case more were run. In, Ga and Zn count as bonded to O, F or N within 2.65, 2.35 and 2.5 Å, and to Cl within 0.35 more. Two anions are bonded within 2.1 Å, or 2.3 with Cl. A metal's count of O leaves out an added O₂. Its bond to O is broken or made if it passes that length by 0.15 Å on both sides.", "film's_making": "The film is modelled by 7 cubic, periodic and stoichiometric cells of 161 atoms, with no surface and no hydrogen of their own. A learned potential cooled each from a melt, at 10 K/ps from 1,900 to 700 K, at no pressure. 1 more of this film's cells was dropped for beginning to crystallise. r²SCAN relaxed the cells to zero pressure, though a cube keeps a shear stress of about 1 GPa, and aged them: it put a vacancy (neutral, and +2) or a proton at each O, or a hydride beside each metal atom, relaxed, undid that and relaxed again, and kept any form that was over 0.04 eV lower with no O–O or metal–metal bond. A wider search can still find lower ones. A sputtered or ALD film isn't made so, and its structure may differ.", "known_errors": "At 14 sites of seven such defects in two compositions, r²SCAN's search was repeated with about twice the starts and paths. Two, of F and Cl in an O's place, found lower starts and hadn't ended. Of the others' 14 lowest barriers, eight stayed within 0.05 eV, and six fell, by 3 to 23%, so a lower hop is often missed. Converged again in cells four times as large, in r²SCAN at the lower cutoff, 13 barriers moved by 0.06 eV (root mean square; 4% of their mean), and one of them by about 20%. Another, which moves 26 atoms, didn't converge there. At the same structures, 94 r²SCAN barriers, none of them O₂'s, differed in VASP by 0.05 eV (root mean square; 4% of their mean), and the oxide ion's by 9%. Against the RPA at the same structures, 131 barriers of F, Cl, N₂ and the oxide ion differed by 8% in r²SCAN, 4% in HSE06, 5% in DD-PBE0 and 14% in HISS (root mean squares, over their mean of 1.3 eV). These defects' prefactors weren't tested, and nor was the harmonic approximation.", "lab_check": "We know of no measured barrier or rate that is surely this defect's, so these values are unchecked.", "cell": {"atoms": "In28 Ga14 Zn28 O91", "side_Å": 12.62, "film's_density_g/cm³": 6.03}, "site": "cell 3, site 116 (In3Ga), an O that was chosen at random, apart from its cell's others", "charges": [{"charge": "+1", "start": {"it_is": "a fluoride ion", "its_anions": [{"atom": "F", "its_metals_(and_how_many_O_each_has)": "Ga at 1.85 Å (3 O), In at 2.45 Å (5 O), In at 2.49 Å (4 O), In at 2.52 Å (5 O)", "Bader_charge_e": -0.8}]}, "search": "18 relaxations at neighbouring places, 13 NEBs and 8 saddles, some of which may be the same", "hops": [{"hop": "F moves to another place", "its_move_Å": 3.43, "its_metals": {"kept": "none", "lost": "In3Ga", "gained": "InZn"}, "from_its_site_at_the_start_and_the_end_Å": [0.2, 3.5], "an_O_ends_within_1_Å_of_where_it_was": false, "saddles_on_the_way": 1, "film's_change": {"furthest_move": "F by 3.43 Å", "move_over_0.5_Å": "1 F, 4 O, 1 In, 1 Ga and 1 Zn", "bonds_broken": "2 In–O, 1 Ga–O and 1 Zn–O", "bonds_made": "5 In–O, 2 Ga–O and 1 Zn–O"}, "saddle": {"its_unstable_mode_moves_most": "F", "its_anions": [{"atom": "F", "its_metals_(and_how_many_O_each_has)": "Zn at 2.08 Å (4 O), In at 2.53 Å (5 O)", "Bader_charge_e": -0.81}], "atoms_within_3.5_Å_of_the_moving_F_xyz": "F 0.00 0.00 0.00; Zn 0.63 -1.62 1.15; In -1.08 -1.76 -1.46; O 0.99 -2.27 -0.72; O -0.98 0.68 2.41; O 2.02 -0.26 1.76; O 0.87 0.75 -2.44; O -2.48 -1.36 -0.02; In 1.01 1.63 2.10; O -1.06 2.54 -1.15; Ga 0.66 2.46 -1.73; Zn -2.21 -0.93 1.93; Ga -1.82 2.13 1.61; Zn -1.87 1.25 -2.37; O -0.90 -2.52 1.95; In 1.83 -1.26 -2.55; In 3.43 -0.27 0.22", "imaginary_wavenumber_cm⁻¹": 130}, "end": {"it_is": "a fluoride ion", "its_anions": [{"atom": "F", "its_metals_(and_how_many_O_each_has)": "Zn at 2.06 Å (4 O), In at 2.10 Å (5 O)", "Bader_charge_e": -0.79}]}, "end_over_the_start_eV": {"r²SCAN": 1.92, "HSE06": 2.01, "DD-PBE0": 2.03, "HISS": 2.19, "HSE06, relaxed": 2.03}, "barrier_eV": {"r²SCAN": 2.45, "HSE06": 2.58, "DD-PBE0": 2.6, "HISS": 2.76, "HSE06, relaxed": 2.6}, "barrier's_range_across_methods": {"eV": 0.31, "percent_of_their_mean": 12}, "repeats": [{"method": "Exact exchange with RPA correlation in our DFT code, on r²SCAN's orbitals, with a screening cutoff of 200 eV and at the same k-point and structures. The program warns of so coarse a mesh, but in one InGaZnO₄ cell a 2×2×2 one moved a level and two barriers of vacancies or H by under 0.01 eV (about 1% of a barrier).", "barrier_eV": 2.69}], "zero-point_change_eV": 0.0, "rates": {"100 °C": {"prefactor_THz": 0.9, "log10_of_the_rate_per_second": {"r²SCAN": -21.1, "HSE06": -22.8, "DD-PBE0": -23.2, "HISS": -25.3, "HSE06, relaxed": -23.1}, "range_in_decades": 4.1}, "250 °C": {"prefactor_THz": 0.93, "log10_of_the_rate_per_second": {"r²SCAN": -11.6, "HSE06": -12.9, "DD-PBE0": -13.1, "HISS": -14.6, "HSE06, relaxed": -13.1}, "range_in_decades": 2.9}, "400 °C": {"prefactor_THz": 0.94, "log10_of_the_rate_per_second": {"r²SCAN": -6.4, "HSE06": -7.3, "DD-PBE0": -7.5, "HISS": -8.7, "HSE06, relaxed": -7.5}, "range_in_decades": 2.3}}}], "barriers_of_the_other_hops_that_were_found,_in_r²SCAN_at_the_lower_cutoff_eV": [2.99], "notes": ["r²SCAN's search also met a minimum 0.95 eV under the start, with the defect 3.2 Å away and 2 of the atoms moved by over 0.5 Å."]}], "note_on_the_runs": "A run of rough relaxations has up to four, with the time of all and the steps of the longest.", "run_times": ["rough r²SCAN relaxations of a search, in our DFT code, 5 runs (161 atoms): 267 to 1,523 s each on 4 vCPUs (AMD EPYC, Intel Xeon).", "rough r²SCAN bands, with their saddles and descents, in our DFT code, 13 runs (161 atoms): 136 to 3,923 s each on 4 vCPUs (AMD EPYC, Intel Xeon).", "r²SCAN saddle search and single point, in our DFT code (161 atoms): 569 s on 8 vCPUs (Intel Xeon).", "single points in HSE06, DD-PBE0, HISS, with the search for lower states, in our DFT code, 2 runs (161 atoms): 41 to 63 s each on one H100.", "HSE06 saddle search and single point, in our DFT code (161 atoms): 35 s on one H100.", "r²SCAN relaxation and single point, in our DFT code (161 atoms): 568 s on 8 vCPUs (Intel Xeon).", "HSE06 relaxation and single point, in our DFT code (161 atoms): 27 s on one H100.", "the whole cell's rough r²SCAN force constants, by finite differences, in our DFT code, 2 runs (161 atoms): 188 to 196 s each on one H100.", "single point with r²SCAN, then the RPA, in our DFT code, 2 runs (161 atoms): 82 to 86 s each on one H100."]}